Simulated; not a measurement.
{"material": "R-3m Bi₂Te₂S(0001) on R-3m GeSb₂Te₄(0001)", "family": "junctions of semiconductors and insulators", "design": {"substrate": "GeSb2Te4", "film": "Bi2Te2S", "fit": 1}, "method": "One abrupt interface between two stoichiometric slabs in vacuum, at 0 K, with the film strained to the substrate. Indices are on the axes of each space group's standard setting. Each crystal was relaxed beforehand in r²SCAN+rVV10 in VASP. The learned potential PET-MAD ranked its faces and endings, and with D3 chose the arrangement, and but for magnetic metals and some other magnets set the film's thinning and inner displacements and each slab's far face, which DFT holds as they are. r²SCAN+rVV10 in our DFT code (PAW, 480 eV, dipole correction) relaxed up to 6 Å on each side of the interface, and the same atoms of each slab alone, for up to three pairs of endings. The values are those of the pair with the highest work of separation less the cost of its two cuts, which is the potential's less what the bare slabs gain in DFT. Band edges are those of the unstrained bulk crystals in HSE06, plus any spin–orbit shift, lined up by the atoms' potentials in each slab's middle, and followed to the interface along any field there. The spin–orbit shifts of GeSb₂Te₄ and Bi₂Te₂S are HSE06's own, on that build. They're how far the whole zone's edges move, against the mean potential, when the coupling is turned on.", "check_against_measurements": {"summary": "The valence offsets were compared with published measurements on 103 pairs, whatever face was measured, and the conduction offsets on 40, many of them derived from measured gaps. They were 0.91 and 0.93 eV off (root mean square). Half of the valence offsets were within 0.38 eV, but 19 missed by over 1 eV, and the worst by 3.9 eV. Sorted afterwards, those with a face that is said to be made neutral by a partly filled plane, or with a warning of a field, did no better than predicting no change, and those with a gap of over 6 eV were about 1.2 eV off. The work and the dipole are unchecked. About a fifth of the library was added after this comparison: most of its magnets, ordered alloys and semimetals, every crystal of over 24 atoms, and those with Pr, Nd or a noble gas.", "properties": {"valence offset": {"bar": "missed, with a mean error in a change of 0.92 eV, against a bar of 0.35 and 1.76 for predicting no change", "least_change_taken_as_resolved": "0.95 eV"}, "conduction offset": {"bar": "missed, with a mean error in a change of 0.70 eV, against a bar of 0.35 and 1.42 for predicting no change", "least_change_taken_as_resolved": "0.95 eV"}}}, "known_limit": "Our DFT code often warns that a k-mesh, which is shifted off Γ, lacks the crystal's symmetry. For 107 bulk crystals with that warning, the HSE06 gaps were within 0.1 eV of VASP's. Its effect on the slabs is untested.", "warnings": ["GeSb₂Te₄ is a small ordered cell, which stands for a crystal whose mixed atoms are usually disordered. Its gap and band edges may differ from a random one's by a few tenths of an eV.", "Nothing tests how far the two crystals would react in time, or whether this interface could be grown. Other faces, endings or oxygen contents can give very different values."], "caution": "Some of these results are doubtful; see the notes after them.", "substrate": {"formula": "GeSb2Te4", "space_group": "R-3m", "lattice_lengths_A": [4.26, 4.26, 41.25], "face": "(0001)", "cells_in_the_ending": 1, "outer_planes_before_relaxing": "Te, Sb at 1.7 Å", "on_the_relaxed_bare_face": "each element's outermost atom lies at a depth of 0.0 Å for Te, 1.7 Å for Sb and 5.4 Å for Ge", "hse06_gap_eV": 0.12, "r2scan_rvv10_gap_without_spin_orbit_coupling_eV": 0.31, "spin_orbit_coupling_included": true, "bare_ionisation_energy_eV": 4.6, "bare_electron_affinity_eV": 4.48}, "film": {"formula": "Bi2Te2S", "space_group": "R-3m", "lattice_lengths_A": [4.259, 4.259, 30.581], "face": "(0001)", "cells_in_the_ending": 1, "outer_planes_before_relaxing": "Te, Bi at 1.8 Å", "on_the_relaxed_bare_face": "each element's outermost atom lies at a depth of 0.0 Å for Te, 1.8 Å for Bi and 3.5 Å for S", "note": "The lattice lengths are the unstrained crystal's, and the bare levels the strained film's.", "hse06_gap_eV": 0.14, "r2scan_rvv10_gap_without_spin_orbit_coupling_eV": 0.61, "spin_orbit_coupling_included": true, "bare_ionisation_energy_eV": 5.33, "bare_electron_affinity_eV": 5.19}, "fit": "1 cell of Bi₂Te₂S(0001) on 1 of GeSb₂Te₄(0001), with [11-20] along [1-210], in 15.7 Å² and 29 atoms; the film is strained by +0.0% and +0.0% in the plane and −0.5% along its normal", "values": {"valence_offset_eV": null, "conduction_offset_eV": null, "work_of_separation_J_per_m2": 0.32, "shortest_distance_across_A": 3.91, "interface_dipole_eV": null, "alignment": null}, "standard_errors": {"valence_offset_eV": null, "conduction_offset_eV": null, "interface_dipole_eV": null}, "definitions": {"valence_offset_eV": "The film's valence edge less the substrate's.", "conduction_offset_eV": "The film's conduction edge less the substrate's.", "work_of_separation_J_per_m2": "The energy to part the interface into two relaxed slabs, with the film still strained.", "shortest_distance_across_A": "The shortest distance between an atom of the substrate and one of the film.", "interface_dipole_eV": "How far joining raises the film's levels against the substrate's, from where a common vacuum level puts them.", "standard_errors": "Rough allowances for tied endings, a field in a slab, charge in r²SCAN's bands or a semimetal's gap on the k-mesh. They aren't statistical, and leave out the method's own error."}, "search": ["the learned potential PET-MAD, with D3's dispersion, relaxed 32 placings, and has a work of separation of 0.32 J/m² for this one", "GeSb₂Te₄ ends, before relaxing and in one cell of its face, in Te, Sb at 1.7 Å", "Bi₂Te₂S ends, before relaxing and in one cell of its face, in Te, Bi at 1.8 Å"], "other_endings": [], "bonding": "shortest distance across 3.91 Å (Te–Te, the film's atom first); contacts within 1.17 times their covalent radii and 0.7 Å of both atoms' shortest: none", "structure": {"cell_A": [[4.26, 0.0, 0.0], [-2.13, 3.689, 0.0], [0.0, 0.0, 69.12]], "symbols": "Te Sb Te Ge Te Sb Te Te Sb Te Ge Te Sb Te Te Bi S Bi Te Te Bi S Bi Te Te Bi S Bi Te", "substrate_atoms": 14, "positions_from_the_learned_potential_A": [[0.0, 2.46, 7.14], [2.14, 1.23, 8.84], [0.0, 0.0, 10.85], [-0.0, 2.46, 12.5], [2.13, 1.23, 14.19], [2.13, 3.69, 16.2], [-0.0, 2.46, 17.9], [2.13, 1.23, 20.86], [0.0, 0.0, 22.56], [0.0, 2.46, 24.56], [2.13, 1.23, 26.25], [-0.0, 0.0, 27.91], [-0.0, 2.46, 29.92], [2.13, 1.23, 31.62], [2.13, 1.22, 61.98], [-0.0, 2.45, 60.21], [2.13, 3.67, 58.47], [2.12, 1.21, 56.74], [-0.01, 2.44, 54.97], [2.12, 3.67, 51.83], [2.12, 1.21, 50.05], [-0.01, 2.44, 48.33], [2.12, 3.67, 46.6], [2.12, 1.21, 44.83], [-0.01, 2.44, 41.69], [2.12, 3.67, 39.91], [2.13, 1.21, 38.18], [-0.0, 2.44, 36.45], [2.13, 3.67, 34.68]], "relaxed_positions_A": [[0.0, 2.46, 7.14], [2.14, 1.23, 8.84], [0.0, 0.0, 10.85], [0.0, 2.46, 12.5], [2.13, 1.23, 14.19], [2.13, 3.69, 16.2], [0.0, 2.46, 17.9], [2.13, 1.23, 20.86], [0.0, 0.0, 22.56], [0.0, 2.46, 24.56], [2.13, 1.23, 26.25], [0.01, -0.01, 27.93], [-0.02, 2.47, 29.93], [2.14, 1.22, 31.63], [2.14, 1.21, 61.99], [0.01, 2.45, 60.21], [2.14, 3.67, 58.47], [2.13, 1.21, 56.75], [0.0, 2.44, 54.97], [2.13, 3.67, 51.83], [2.13, 1.21, 50.06], [0.0, 2.44, 48.33], [2.13, 3.67, 46.61], [2.13, 1.21, 44.83], [0.0, 2.44, 41.69], [2.13, 3.67, 39.92], [2.13, 1.21, 38.19], [0.0, 2.44, 36.46], [2.13, 3.68, 34.68]], "largest_force_eV_per_A": 0.026}, "notes_on_the_results": {"warnings": ["Spin–orbit coupling may close or invert GeSb₂Te₄'s gap, so its edges may be out by a few tenths of an eV.", "Spin–orbit coupling may close or invert Bi₂Te₂S's gap, so its edges may be out by a few tenths of an eV.", "The comparison with measurements had no search of the whole zone, and took every spin–orbit shift from r²SCAN, so it doesn't test how the edges of GeSb₂Te₄ and Bi₂Te₂S are found here."], "why_null": "Values of valence_offset_eV, conduction_offset_eV, interface_dipole_eV and alignment that aren't known to be sound are left out."}, "run_times": ["structure search with the learned potential PET-MAD and D3 (29 atoms): 113 s on 16 vCPUs (AMD EPYC).", "r²SCAN+rVV10 potentials and edges of a bulk crystal in our DFT code, 2 runs (5 to 7 atoms): 14 to 18 s each on 16 vCPUs (AMD EPYC, Intel Xeon).", "HSE06 band edges of a bulk crystal in our DFT code, 2 runs (5 to 7 atoms): 16 to 31 s each on 16 vCPUs (AMD EPYC).", "r²SCAN+rVV10 relaxation of a slab in our DFT code, 3 runs (14 to 29 atoms): 21 to 59 s each on 16 vCPUs (AMD EPYC).", "r²SCAN+rVV10 single point of a slab in our DFT code, 3 runs (14 to 29 atoms): 15 to 45 s each on 16 vCPUs (AMD EPYC).", "HSE06 band edges of GeSb₂Te₄, at listed points and over the zone, in our DFT code (7 atoms): 35 s on 16 vCPUs (Intel Xeon).", "HSE06 band edges of GeSb₂Te₄ over the zone, without and with spin–orbit coupling, each started from r²SCAN, in our DFT code (7 atoms): 131 s on 16 vCPUs (Intel Xeon).", "HSE06 band edges of Bi₂Te₂S, at listed points and over the zone, in our DFT code (5 atoms): 21 s on 16 vCPUs (Intel Xeon).", "HSE06 band edges of Bi₂Te₂S over the zone, without and with spin–orbit coupling, each started from r²SCAN, in our DFT code (5 atoms): 418 s on 16 vCPUs (Intel Xeon)."]}